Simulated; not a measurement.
{"subject": "Segregation of Ir to the Σ9 (221)[1-10] symmetric tilt boundary of Mo (bcc)", "series": ["Guests at the Σ9 (221)[1-10] symmetric tilt boundary of Mo (bcc), in which the guest changes", "Ir at the grain boundaries of Mo (bcc), in which the boundary changes", "Ir at the Σ9 (221)[1-10] symmetric tilt boundary of bcc metals, in which the host changes"], "method": "Plane-wave PAW r²SCAN, at a cutoff of 570 eV, with no spin–orbit coupling, zero-point energy or entropy. The periodic cell has 144 sites and one guest for every 0.89 nm² of the boundary, 9.5 Å from its images. Its size is fixed, and its second boundary, whose atoms are held, is 12.9 Å away. The learned potential PET-MAD proposed forms at the boundary from 30 starts. r²SCAN relaxed 7 of those forms, mostly the likeliest to be lowest. The perfect crystal, in a cell of 128 sites, was searched likewise. The starts had the guest both on sites and in holes, and an atom that it replaces goes to the perfect crystal. A guest beside a vacancy wasn't tried, and a large one may lie lower there. Relaxations ran to 0.015 eV/Å, looser than the program's default, on 4 k-points with a Gaussian smearing of 0.25 eV. Each energy is a single point on 26 k-points, at a smearing of 0.15 eV, with a search for lower electronic states, extrapolated to no smearing. In those the program solves a few k-points and interpolates to the rest, which isn't its default, and the search's trials take a coarser mesh. The other cells' meshes are about as dense. The other methods are such single points on r²SCAN's lowest structures, scaled to their own volume of Mo: PBEsol (330 eV, lengths × 0.9932) and RPBE (330 eV, lengths × 1.008). Neighbours are an element's atoms up to 1.25 times as far as its nearest. A segregation energy is a form's energy less that of the guest's lowest form in the perfect crystal, so a negative one means that the boundary binds it. Whether the guest would dissolve or precipitate isn't tested.", "known_errors": "In our tests on 14 cases in metals, twice the area moved the lowest segregation energy by 0.04 eV on average (6% of the mean size, and at most 0.20 eV), and the change in the work of separation by 0.05 eV on average (5% of the mean size, and at most 0.39 eV). Harder searches on other potentials found a form over 0.05 eV lower, in the bulk or at the boundary, in none of 40 random cases, and on the faces in 1 of 40.", "lab_check": "This sort missed its lab check, of segregation energies in metals. Differences between guests' enthalpies in one metal were off by 0.43 eV, or 139% of their measured size. The median of three of our higher-energy boundaries stood for a polycrystal. Ours is the lowest site's energy at 0 K, while a measurement is made hot, and averages over many sites.", "clean_boundary": {"method": "r²SCAN", "crystal": "bcc", "sigma": 9, "disorientation_deg": 38.94, "energy_J_m2": 2.258, "excess_volume_A": 0.25, "work_of_separation_J_m2": 4.32, "roomiest_hole_radius_A": 2.11, "roomiest_hole_radius_in_the_bulk_A": 1.76, "repeat_in_coincidence_cells": 1, "found_by": "A search of 2,427 trials on interatomic potentials, ranked by the learned PET-MAD, varied the grains' slide, the boundary's number of atoms and its repeat, at the crystal's composition. r²SCAN relaxed the lowest candidates, and this is the lowest of those that ended soundly, or the simplest that ties with it. Another form lies within 3% of its energy."}, "in_the_perfect_crystal": [{"form": "in place of Mo", "r²SCAN": {"site_without_the_guest": {"neighbours": "14 Mo at a mean 2.91 Å", "Voronoi_volume_A3": 15.6}, "guest_to_neighbours_A": {"Mo": [2.76, 2.76, 2.76, 2.76, 2.76, 2.76, 2.76, 2.76, 3.11, 3.11, 3.11, 3.11, 3.11, 3.11]}, "guest_Voronoi_volume_A3": 15.9, "largest_move_of_the_host_A": 0.04, "guest_Bader_charge_e": -1.39}}], "at_the_boundary": [{"form": "in place of Mo, 0.5 Å from the plane (the tightest site)", "such_places_per_nm2": 3.36, "r²SCAN": {"site_without_the_guest": {"neighbours": "10 Mo at a mean 2.74 Å", "Voronoi_volume_A3": 14.9}, "guest_to_neighbours_A": {"Mo": [2.45, 2.48, 2.58, 2.73, 2.73, 2.75, 2.86, 2.86, 2.87, 2.87, 3.04]}, "guest_Voronoi_volume_A3": 14.8, "largest_move_of_the_host_A": 0.07, "guest_Bader_charge_e": -1.45, "segregation_energy_eV": -1.71}}, {"form": "in place of Mo, 0.8 Å from the plane", "such_places_per_nm2": 3.36, "r²SCAN": {"site_without_the_guest": {"neighbours": "11 Mo at a mean 2.83 Å", "Voronoi_volume_A3": 16.2}, "guest_to_neighbours_A": {"Mo": [2.55, 2.57, 2.68, 2.73, 2.73, 2.85, 2.88, 2.96, 2.96, 2.98, 2.99]}, "guest_Voronoi_volume_A3": 16.0, "largest_move_of_the_host_A": 0.08, "guest_Bader_charge_e": -1.41, "segregation_energy_eV": -1.64}}, {"form": "in place of Mo, 1.8 Å from the plane", "such_places_per_nm2": 3.36, "r²SCAN": {"site_without_the_guest": {"neighbours": "11 Mo at a mean 2.80 Å", "Voronoi_volume_A3": 15.4}, "guest_off_that_site_A": 0.31, "guest_to_neighbours_A": {"Mo": [2.52, 2.54, 2.7, 2.74, 2.74, 2.8, 2.92, 2.95, 2.95, 3.03, 3.03]}, "guest_Voronoi_volume_A3": 16.1, "largest_move_of_the_host_A": 0.83, "guest_Bader_charge_e": -1.38, "segregation_energy_eV": -1.28}}, {"form": "in place of Mo, 1.8 Å from the plane", "such_places_per_nm2": 3.36, "r²SCAN": {"site_without_the_guest": {"neighbours": "7 Mo at a mean 2.68 Å", "Voronoi_volume_A3": 16.2}, "guest_off_that_site_A": 0.32, "guest_to_neighbours_A": {"Mo": [2.4, 2.55, 2.57, 2.69, 2.69, 2.9, 2.9]}, "guest_Voronoi_volume_A3": 16.0, "largest_move_of_the_host_A": 0.49, "guest_Bader_charge_e": -1.36, "segregation_energy_eV": -0.96}}, {"form": "interstitial, 0.7 Å from the plane", "such_places_per_nm2": 3.36, "r²SCAN": {"nearest_site_of_the_clean_cell_A": 1.77, "guest_to_neighbours_A": {"Mo": [2.37, 2.47, 2.52, 2.74, 2.76, 2.76, 2.79, 2.79, 2.84, 2.85]}, "guest_Voronoi_volume_A3": 14.3, "largest_move_of_the_host_A": 0.6, "guest_Bader_charge_e": -1.45, "segregation_energy_eV": -0.77}}, {"form": "in place of Mo, 2.2 Å from the plane", "such_places_per_nm2": 3.36, "r²SCAN": {"site_without_the_guest": {"neighbours": "11 Mo at a mean 2.83 Å", "Voronoi_volume_A3": 16.0}, "guest_to_neighbours_A": {"Mo": [2.64, 2.66, 2.66, 2.69, 2.7, 2.77, 2.77, 2.88, 3.04, 3.04, 3.11, 3.14]}, "guest_Voronoi_volume_A3": 15.8, "largest_move_of_the_host_A": 0.12, "guest_Bader_charge_e": -1.44, "segregation_energy_eV": -0.63}}, {"form": "in place of Mo, 1.0 Å from the plane (the roomiest site)", "such_places_per_nm2": 3.36, "r²SCAN": {"site_without_the_guest": {"neighbours": "13 Mo at a mean 3.01 Å", "Voronoi_volume_A3": 18.6}, "guest_to_neighbours_A": {"Mo": [2.73, 2.76, 2.76, 2.76, 2.78, 2.78, 3.0, 3.09, 3.12, 3.12, 3.13, 3.13]}, "guest_Voronoi_volume_A3": 18.3, "largest_move_of_the_host_A": 0.11, "guest_Bader_charge_e": -1.19, "segregation_energy_eV": -0.46}}], "lowest_form": {"segregation_energy_eV": {"r²SCAN": -1.71, "PBEsol": -1.58, "RPBE": -1.57}, "agreement": "The methods agree on the sign. In r²SCAN, PBEsol and RPBE the boundary binds the guest. They span 0.14 eV, or 8% of the largest."}, "cohesion": {"method": "The cell is parted at the weakest cut that was found for the clean boundary (others may be as weak) by 13 Å of vacuum, with a dipole correction, and relaxed. The change in the work of separation is the guest's energy on the faces less that in its lowest form at the boundary (Rice and Wang's measure), so a positive one strengthens it and a negative one embrittles it. This is ideal brittle parting, with no plasticity, and it matters only as far as the guest gathers there. r²SCAN relaxed 3 of the potential's forms on the faces. Some places that would also draw an added Mo atom out of the perfect crystal aren't counted for an added guest.", "lab_check": "This sort passed its lab check, of the sign of a guest's effect on cohesion in metals. Most of those measurements are loose, and the size of the change is unchecked.", "with_the_guest_in_its_lowest_form_on_or_just_under_either_face": {"form": "in place of Mo, in the outermost plane of a face", "r²SCAN": {"site_without_the_guest": {"neighbours": "6 Mo at a mean 2.73 Å"}, "guest_to_neighbours_A": {"Mo": [2.45, 2.65, 2.65, 2.71, 2.94, 2.98, 2.98]}, "largest_move_of_the_host_A": 0.08, "guest_Bader_charge_e": -1.11, "change_in_work_function_eV": 0.22, "segregation_energy_eV": -1.03}, "change_in_work_of_separation_eV_per_guest": {"r²SCAN": 0.67, "PBEsol": 0.62, "RPBE": 0.52}, "at_this_coverage": {"r²SCAN": {"J_m2": 0.12, "percent_of_the_clean_work": 2.8}}, "agreement": "The methods agree on the sign. In r²SCAN, PBEsol and RPBE it raises the work of separation of the boundary. They span 0.15 eV, or 22% of the largest."}, "with_the_guest_left_where_that_cut_finds_it": "the same form"}, "structure": {"about": "The lowest form at the boundary, relaxed in r²SCAN, in Å, from the guest outwards. The boundary is normal to z.", "cell": [[6.684, 6.684, 0.0], [-6.684, 6.684, 0.0], [0.0, 0.0, 25.712]], "atoms": "Ir 0.00 0.00 0.00; Mo 0.00 0.67 -2.35; Mo 0.00 0.88 2.32; Mo 0.00 -2.25 1.27; Mo 2.25 1.55 0.01; Mo -2.25 1.55 0.01; Mo 0.00 -2.43 -1.29; Mo -2.18 -0.93 -1.60; Mo 2.18 -0.92 -1.60; Mo 2.18 -0.69 1.73; Mo -2.19 -0.69 1.73; Mo 0.00 3.01 0.45; Mo 0.00 -1.42 3.85; Mo -2.22 2.09 -2.73; Mo 2.22 2.10 -2.73; Mo 0.00 -1.61 -3.78; Mo 2.22 2.30 2.73; Mo -2.22 2.30 2.73; Mo 2.21 -3.62 0.44; Mo -2.21 -3.62 0.44; Mo 4.45 0.04 0.00; Mo -4.45 0.04 0.00; Mo 0.00 3.59 -3.22; Mo -2.23 -0.14 -4.30; Mo 2.23 -0.14 -4.30; Mo 2.22 0.08 4.34; Mo -2.22 0.08 4.35; Mo 2.22 -2.89 3.28; Mo -2.23 -2.89 3.28; Mo -2.22 -3.09 -3.21; Mo 2.22 -3.09 -3.21; Mo -2.24 4.27 -1.30; Mo 2.25 4.27 -1.30; Mo 0.00 3.80 3.28; Mo 0.00 1.37 -4.87; Mo -4.45 0.67 -2.33; Mo 4.46 0.67 -2.33; Mo 4.45 0.86 2.31; Mo -4.45 0.86 2.31; Mo 4.45 -2.22 1.27; Mo 0.00 -5.13 0.02; Mo -4.45 -2.22 1.27; Mo 0.00 1.58 4.89; Mo 0.00 -4.40 2.75; Mo 0.00 -4.60 -2.75; Mo 0.00 5.74 -1.62; Mo 4.45 -1.42 3.83; Mo -4.45 -1.42 3.83; Mo -4.45 -1.62 -3.78; Mo 4.45 -1.62 -3.78; Mo 0.00 5.97 1.74; Mo 2.23 2.84 -5.36; Mo -2.23 2.84 -5.36; Mo 0.00 -0.88 -6.40; Mo 0.00 -0.65 6.45; Mo 0.00 -3.62 5.39; Mo 2.23 3.06 5.39; Mo -2.23 3.06 5.40; Mo 0.00 -3.85 -5.36; Mo 2.23 -2.14 5.92; Mo -2.23 -2.14 5.92; Mo -2.23 -2.36 -5.88; Mo 2.23 -2.36 -5.88; Mo -4.45 1.36 -4.85; Mo 4.45 1.36 -4.85; Mo 4.45 1.57 4.87; Mo -4.45 1.57 4.87; Mo 0.00 4.33 -5.87; Mo 2.23 0.61 -6.94; Mo -2.23 0.61 -6.94; Mo 2.23 0.84 6.98; Mo -2.23 0.83 6.98; Mo 0.00 4.55 5.91; Mo 0.00 2.09 -7.45; Mo 0.00 6.54 -4.30; Mo 0.00 2.33 7.49; Mo -4.46 -0.88 -6.40; Mo 4.46 -0.88 -6.40; Mo 4.45 -0.65 6.45; Mo -4.46 -0.65 6.45; Mo 0.00 -6.60 4.35; Mo 0.00 -2.88 8.01; Mo 0.00 -3.10 -7.99; Mo 2.23 -1.61 -8.50; Mo -2.23 -1.61 -8.50; Mo -4.46 2.10 -7.46; Mo 4.46 2.10 -7.46; Mo 2.23 -4.35 7.49; Mo -2.23 -4.35 7.49; Mo 2.23 -1.38 8.55; Mo -2.23 -1.38 8.55; Mo 0.00 -0.11 -9.01; Mo 2.23 3.58 -7.99; Mo -2.23 3.58 -7.99; Mo 0.00 0.10 9.07; Mo 0.00 -5.85 6.98; Mo 2.23 3.81 8.01; Mo -2.23 3.81 8.01; Mo 0.00 -6.07 -6.94; Mo 0.00 5.07 -8.50; Mo -2.23 1.36 -9.57; Mo 2.23 1.36 -9.57; Mo 2.23 1.58 9.63; Mo -2.23 1.58 9.63; Mo 4.46 -0.11 -9.01; Mo -4.46 -0.11 -9.01; Mo 0.00 5.31 8.55; Mo 4.46 0.10 9.07; Mo -4.46 0.10 9.07; Mo 0.00 2.84 -10.13; Mo 0.00 3.07 10.12; Mo 0.00 -2.19 10.53; Mo 0.00 -2.39 -10.54; Mo 0.00 -5.10 9.63; Mo 0.00 -5.32 -9.57; Mo 2.23 -3.62 10.12; Mo -2.23 -3.62 10.11; Mo -2.23 -3.84 -10.13; Mo 2.23 -3.84 -10.13; Mo -2.23 -0.83 -11.10; Mo 2.23 -0.83 -11.10; Mo 2.23 -0.57 11.24; Mo -2.23 -0.57 11.24; Mo 0.00 0.90 11.54; Mo -2.23 4.29 -10.54; Mo 2.23 4.29 -10.54; Mo 0.00 0.68 -11.60; Mo 4.46 -2.19 10.53; Mo -4.46 -2.19 10.53; Mo -4.46 0.90 11.54; Mo 4.46 0.90 11.54; Mo -4.46 0.68 -11.60; Mo 4.46 0.68 -11.60; Mo 0.00 5.85 -11.10; Mo 2.23 2.09 -12.41; Mo -2.23 2.09 -12.41; Mo 0.00 6.11 11.24; Mo 0.00 -1.57 -12.86; Mo 0.00 -4.60 -12.41; Mo 0.00 3.60 -12.83; Mo -2.23 -3.08 -12.83; Mo 2.23 -3.08 -12.83; Mo 4.46 -1.57 -12.86; Mo -4.46 -1.57 -12.86"}, "run_times": ["relaxations with the learned potential PET-MAD, which propose the guest's sites, 3 runs (128 to 144 atoms): 78 to 137 s each on 16 vCPUs (AMD EPYC, Intel Xeon).", "r²SCAN relaxation, 4 runs (128 to 129 atoms): 215 to 886 s each on 8 vCPUs (AMD EPYC, AMD EPYC 9755, Intel Xeon).", "r²SCAN single point, with a search for lower electronic states, in the DFT code, 3 runs (128 to 144 atoms): 343 to 2,242 s each on 16 vCPUs (AMD EPYC, Intel Xeon).", "PBEsol stresses of the perfect crystal, for its lattice, in the DFT code (1 atoms): 5 s on 16 vCPUs (AMD EPYC).", "PBEsol single point, with a search for lower electronic states, in the DFT code, 2 runs (128 to 144 atoms): 254 to 742 s each on 16 vCPUs (AMD EPYC, Intel Xeon).", "PBEsol single point, with a search for lower electronic states, in the DFT code, 4 runs (128 to 144 atoms): 22 to 36 s each on one H100.", "RPBE stresses of the perfect crystal, for its lattice, in the DFT code (1 atoms): 4 s on 16 vCPUs (AMD EPYC).", "RPBE single point, with a search for lower electronic states, in the DFT code, 2 runs (128 to 144 atoms): 354 to 1,003 s each on 16 vCPUs (Intel Xeon).", "RPBE single point, with a search for lower electronic states, in the DFT code, 4 runs (128 to 144 atoms): 15 to 32 s each on one H100.", "r²SCAN relaxation, 2 runs (144 atoms): 14 to 20 s each on one H200.", "r²SCAN relaxation, 11 runs (144 to 145 atoms): 329 to 1,278 s each on 16 vCPUs (AMD EPYC, Intel Xeon, Intel Xeon 6975P-C).", "r²SCAN single point, with a search for lower electronic states, in the DFT code, 9 runs (144 to 145 atoms): 52 to 97 s each on one H100.", "r²SCAN relaxation, 4 runs (144 atoms): 18 to 26 s each on one H100.", "r²SCAN single point, with a search for lower electronic states, in the DFT code (144 atoms): 77 s on one H200."]}